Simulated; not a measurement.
{"material": "P3₁21 AlPO₄(0001) on P-3m1 SnS₂(0001)", "family": "junctions of semiconductors and insulators", "design": {"substrate": "SnS2", "film": "AlPO4", "fit": 1}, "method": "One abrupt interface between two stoichiometric slabs in vacuum, at 0 K, with the film strained to the substrate. Indices are on the axes of each space group's standard setting. Each crystal was relaxed beforehand in r²SCAN+rVV10 in VASP. The learned potential PET-MAD ranked its faces and endings, and with D3 chose the arrangement, and but for magnetic metals and some other magnets set the film's thinning and inner displacements and each slab's far face, which DFT holds as they are. r²SCAN+rVV10 in our DFT code (PAW, 480 eV, dipole correction) relaxed up to 6 Å on each side of the interface, and the same atoms of each slab alone, for up to three pairs of endings. The values are those of the pair with the highest work of separation less the cost of its two cuts, which is the potential's. Band edges are those of the unstrained bulk crystals in HSE06, plus any spin–orbit shift from r²SCAN in VASP, lined up by the atoms' potentials in each slab's middle, and followed to the interface along any field there.", "check_against_measurements": {"summary": "The valence offsets were compared with published measurements on 103 pairs, whatever face was measured, and the conduction offsets on 40, many of them derived from measured gaps. They were 0.91 and 0.93 eV off (root mean square). Half of the valence offsets were within 0.38 eV, but 19 missed by over 1 eV, and the worst by 3.9 eV. Sorted afterwards, those with a face that is said to be made neutral by a partly filled plane, or with a warning of a field, did no better than predicting no change, and those with a gap of over 6 eV were about 1.2 eV off. The work and the dipole are unchecked. About a fifth of the library was added after this comparison: most of its magnets, ordered alloys and semimetals, every crystal of over 24 atoms, and those with Pr, Nd or a noble gas.", "properties": {"valence offset": {"bar": "missed, with a mean error in a change of 0.92 eV, against a bar of 0.35 and 1.76 for predicting no change", "least_change_taken_as_resolved": "0.95 eV"}, "conduction offset": {"bar": "missed, with a mean error in a change of 0.70 eV, against a bar of 0.35 and 1.42 for predicting no change", "least_change_taken_as_resolved": "0.95 eV"}}}, "warnings": ["AlPO₄'s bare levels, and so the dipole, are those of its partly filled plane, and may be far from a real surface's.", "Nothing tests whether the two crystals would react, or whether this interface could be grown. Other faces, endings or oxygen contents can give very different values."], "caution": "Some of these results are doubtful; see the notes after them.", "substrate": {"formula": "SnS2", "space_group": "P-3m1", "lattice_lengths_A": [3.664, 3.664, 5.928], "face": "(0001)", "cells_in_the_ending": 1, "outer_planes_before_relaxing": "S, Sn at 1.5 Å, S at 2.9 Å", "hse06_gap_eV": 2.28, "r2scan_rvv10_gap_without_spin_orbit_coupling_eV": 1.69, "spin_orbit_coupling_included": true, "bare_ionisation_energy_eV": 7.31, "bare_electron_affinity_eV": 5.03}, "film": {"formula": "AlPO4", "space_group": "P3_121", "lattice_lengths_A": [4.892, 4.892, 10.883], "face": "(0001)", "cells_in_the_ending": 2, "outer_planes_before_relaxing": "Al, O₂ at 0.7 Å, O₂ at 1.3 Å, P₂ at 1.8 Å", "note": "The lattice lengths are the unstrained crystal's, and the bare levels the strained film's.", "hse06_gap_eV": 7.84, "r2scan_rvv10_gap_without_spin_orbit_coupling_eV": 6.56, "spin_orbit_coupling_included": false, "bare_ionisation_energy_eV": 9.23, "bare_electron_affinity_eV": 1.38}, "fit": "4 cells of AlPO₄(0001) on 7 of SnS₂(0001), with [11-20] along [5-4-10], in 81.4 Å² and 228 atoms; the film is strained by −0.9% and −0.9% in the plane and +0.1% along its normal", "values": {"valence_offset_eV": -0.93, "conduction_offset_eV": 4.62, "work_of_separation_J_per_m2": 0.35, "shortest_distance_across_A": 2.53, "interface_dipole_eV": 0.98, "alignment": "straddling (type I), with the lower conduction edge in SnS₂ and the higher valence edge in SnS₂"}, "standard_errors": {}, "definitions": {"valence_offset_eV": "The film's valence edge less the substrate's.", "conduction_offset_eV": "The film's conduction edge less the substrate's.", "work_of_separation_J_per_m2": "The energy to part the interface into two relaxed slabs, with the film still strained.", "shortest_distance_across_A": "The shortest distance between an atom of the substrate and one of the film.", "interface_dipole_eV": "How far joining raises the film's levels against the substrate's, from where a common vacuum level puts them."}, "search": ["the learned potential PET-MAD, with D3's dispersion, relaxed 32 placings, and has a work of separation of 0.35 J/m² for this one", "SnS₂ ends, before relaxing and in one cell of its face, in S, Sn at 1.5 Å, S at 2.9 Å", "AlPO₄(0001) is made neutral by a partly filled outer plane, and ends, before relaxing and in 2 cells of its face, in Al, O₂ at 0.7 Å, O₂ at 1.3 Å, P₂ at 1.8 Å", "AlPO₄ is chiral, and the search may have laid it in either hand"], "other_endings": [], "bonding": "shortest distance across 2.53 Å (Al–S, the film's atom first); contacts within 1.17 times their covalent radii and 0.7 Å of both atoms' shortest: Al–S 2.5 per nm² at 2.53–2.64 Å", "structure": {"cell_A": [[-1.832, 9.519, 0.0], [-7.328, -6.346, 0.0], [0.0, 0.0, 57.6]], "symbols": "S Sn S S Sn S S Sn S S Sn S S Sn S S Sn S S Sn S S Sn S S Sn S S Sn S S Sn S S Sn S S Sn S S Sn S S Sn S S Sn S S Sn S S Sn S S Sn S S Sn S S Sn S S Sn S S Sn S S Sn S S Sn S S Sn S S Sn S S Sn S Al O O O O P P O O O O Al Al O O O O P P O O O O Al Al O O O O P P O O O O Al Al O O O O P P O O O O Al Al O O O O P P O O O O Al Al O O O O P P O O O O Al Al O O O O P P O O O O Al Al O O O O P P O O O O Al Al O O O O P P O O O O Al Al O O O O P P O O O O Al Al O O O O P P O O O O Al Al O O O O P P O O O O Al", "substrate_atoms": 84, "positions_from_the_learned_potential_A": [[-3.66, -2.11, 6.86], [-5.49, -3.17, 8.32], [-5.5, -1.05, 9.79], [-3.66, -2.12, 12.78], [-5.5, -3.17, 14.25], [-5.5, -1.06, 15.71], [-3.66, -2.12, 18.71], [-5.5, -3.17, 20.18], [-5.5, -1.06, 21.64], [-3.65, -2.1, 24.65], [-5.53, -3.17, 26.02], [-5.65, -1.03, 27.48], [-5.49, 1.06, 6.86], [-7.33, 0.0, 8.32], [-7.33, 2.12, 9.79], [-5.5, 1.06, 12.78], [-7.33, 0.0, 14.25], [-7.33, 2.12, 15.71], [-5.5, 1.06, 18.71], [-7.33, 0.0, 20.18], [-7.33, 2.12, 21.64], [-5.49, 1.12, 24.65], [-7.37, -0.01, 25.99], [-7.38, 2.08, 27.58], [-1.83, 1.06, 6.86], [-3.66, 0.0, 8.32], [-3.66, 2.12, 9.79], [-1.83, 1.06, 12.78], [-3.66, 0.0, 14.25], [-3.66, 2.12, 15.71], [-1.83, 1.06, 18.71], [-3.66, 0.0, 20.18], [-3.66, 2.12, 21.64], [-1.89, 0.99, 24.7], [-3.76, -0.04, 26.13], [-3.65, 2.07, 27.58], [-3.66, 4.23, 6.86], [-5.49, 3.18, 8.32], [-5.5, 5.29, 9.79], [-3.66, 4.23, 12.78], [-5.5, 3.17, 14.25], [-5.5, 5.29, 15.71], [-3.66, 4.23, 18.71], [-5.5, 3.17, 20.18], [-5.5, 5.29, 21.64], [-3.73, 4.18, 24.65], [-5.58, 3.2, 26.16], [-5.58, 5.33, 27.55], [-7.33, 4.23, 6.86], [-7.33, -6.34, 8.32], [-7.33, -4.23, 9.79], [-7.33, 4.23, 12.78], [0.0, 0.0, 14.25], [-7.33, -4.23, 15.71], [-7.33, 4.23, 18.71], [0.0, 0.0, 20.18], [-7.33, -4.23, 21.64], [-7.37, 4.2, 24.62], [-0.0, -0.0, 26.15], [-7.32, -4.2, 27.52], [-7.33, -2.11, 6.86], [-1.83, 3.18, 8.32], [-1.83, 5.29, 9.79], [-7.33, -2.12, 12.78], [-1.83, 3.17, 14.25], [-1.83, 5.29, 15.71], [-7.33, -2.12, 18.71], [-1.83, 3.17, 20.18], [-1.83, 5.29, 21.64], [-7.35, -2.14, 24.51], [-1.8, 3.18, 26.03], [-1.84, 5.2, 27.51], [-1.83, 7.41, 6.86], [-3.66, 6.35, 8.32], [-1.83, -1.05, 9.79], [-1.83, 7.4, 12.78], [-3.66, 6.35, 14.25], [-1.83, -1.06, 15.71], [-1.83, 7.4, 18.71], [-3.66, 6.35, 20.18], [-1.83, -1.06, 21.64], [-1.9, 7.41, 24.65], [-3.69, 6.27, 26.13], [-1.84, -1.14, 27.63], [-5.52, -3.53, 49.4], [-5.91, -4.9, 50.47], [-6.82, -0.48, 50.74], [-9.03, 2.59, 49.37], [-1.02, 4.36, 49.36], [-7.98, 3.61, 49.31], [-7.18, -0.94, 49.42], [-6.62, 3.17, 48.76], [-3.14, 6.09, 48.79], [-6.53, -4.63, 48.24], [-7.52, 0.05, 48.28], [-5.42, 3.42, 47.53], [-1.79, 6.67, 47.6], [-5.52, 4.97, 46.76], [-1.89, 8.16, 46.76], [-5.73, 2.37, 46.19], [-2.07, 5.52, 46.28], [-4.39, -3.75, 45.66], [-5.32, 1.01, 45.64], [-5.65, -4.46, 45.14], [-6.56, 0.3, 45.14], [-8.91, 2.77, 44.49], [-8.0, -1.99, 44.49], [-7.85, 3.97, 43.83], [-6.94, -0.79, 43.83], [-6.41, 3.27, 43.16], [-2.75, 6.44, 43.16], [-6.77, -4.72, 42.49], [-7.68, 0.04, 42.49], [-5.44, 3.5, 42.01], [-1.78, 6.68, 42.01], [-5.49, 4.95, 41.51], [-1.83, 8.12, 41.51], [-5.84, 2.57, 40.86], [-2.18, 5.74, 40.86], [-4.41, -3.71, 40.2], [-5.33, 1.05, 40.2], [-5.74, -4.6, 39.53], [-6.65, 0.16, 39.53], [-8.82, 2.88, 38.86], [-7.9, -1.88, 38.86], [-7.86, 3.96, 38.38], [-6.94, -0.8, 38.38], [-6.58, 3.28, 37.88], [-2.92, 6.45, 37.88], [-6.63, -4.75, 37.23], [-7.55, 0.01, 37.23], [-5.45, 3.5, 36.57], [-1.79, 6.67, 36.57], [-5.56, 5.09, 35.9], [-1.9, 8.27, 35.9], [-5.8, 2.44, 35.23], [-2.13, 5.61, 35.23], [-4.33, -3.65, 34.72], [-5.31, 1.07, 34.74], [-5.49, -4.33, 34.0], [-6.48, 0.31, 34.13], [-8.68, 3.0, 33.71], [-7.77, -1.9, 33.62], [-7.87, 4.16, 32.68], [-6.62, -0.83, 32.8], [-6.38, 3.75, 31.84], [-2.35, 6.37, 32.46], [-6.96, -4.39, 31.44], [-7.46, -0.14, 31.38], [-5.05, 4.15, 31.21], [-1.5, 6.87, 31.3], [-4.67, 5.58, 31.35], [-8.81, 2.08, 31.27], [-4.93, 3.56, 29.77], [-2.31, 6.68, 29.97], [-3.64, 2.32, 30.06], [-2.77, 4.4, 49.4], [-3.16, 3.03, 50.47], [-4.07, 7.46, 50.74], [-4.45, 1.0, 49.37], [-5.6, 5.95, 49.36], [-3.4, 2.02, 49.31], [-4.43, 6.99, 49.42], [-2.04, 1.59, 48.76], [-5.89, -1.84, 48.79], [-3.78, 3.31, 48.24], [-2.94, -1.53, 48.28], [-0.84, 1.84, 47.53], [-4.53, -1.26, 47.6], [-0.94, 3.39, 46.76], [-4.64, 0.23, 46.76], [-1.15, 0.78, 46.19], [-4.82, -2.42, 46.28], [-1.64, 4.19, 45.66], [-0.74, -0.57, 45.64], [-2.9, 3.47, 45.14], [-1.98, -1.29, 45.14], [-4.33, 1.19, 44.49], [-5.25, 5.95, 44.49], [-3.27, 2.39, 43.83], [-4.19, 7.15, 43.83], [-1.83, 1.69, 43.16], [-5.5, -1.49, 43.16], [-4.02, 3.21, 42.49], [-3.1, -1.55, 42.49], [-0.86, 1.92, 42.01], [-4.53, -1.26, 42.01], [-0.91, 3.36, 41.51], [-4.57, 0.19, 41.51], [-1.26, 0.99, 40.86], [-4.93, -2.19, 40.86], [-1.66, 4.23, 40.2], [-0.75, -0.53, 40.2], [-2.99, 3.33, 39.53], [-2.07, -1.43, 39.53], [-4.24, 1.29, 38.86], [-5.15, 6.05, 38.86], [-3.28, 2.38, 38.38], [-4.19, 7.14, 38.38], [-2.0, 1.69, 37.88], [-5.66, -1.48, 37.88], [-3.88, 3.19, 37.23], [-2.97, -1.57, 37.23], [-0.87, 1.91, 36.57], [-4.54, -1.26, 36.57], [-0.98, 3.51, 35.9], [-4.65, 0.33, 35.9], [-1.22, 0.85, 35.23], [-4.88, -2.32, 35.23], [-1.53, 4.3, 34.71], [-0.65, -0.49, 34.68], [-2.71, 3.52, 34.15], [-1.75, -1.27, 33.97], [-4.26, 1.19, 33.66], [-5.02, 6.08, 33.77], [-3.1, 2.27, 33.06], [-4.02, 6.96, 32.69], [-1.85, 1.37, 32.27], [-5.01, -1.14, 32.09], [-3.96, 3.14, 31.8], [-2.59, -1.3, 31.34], [-1.07, 1.71, 30.98], [-4.11, -0.88, 30.85], [-1.88, 2.81, 30.26], [-4.02, 0.65, 30.56], [-1.13, 0.57, 29.94], [-4.38, -1.71, 29.67], [-2.98, 8.37, 30.14]], "relaxed_positions_A": [[-3.66, -2.11, 6.86], [-5.49, -3.17, 8.32], [-5.5, -1.05, 9.79], [-3.66, -2.12, 12.78], [-5.5, -3.17, 14.25], [-5.5, -1.06, 15.71], [-3.66, -2.12, 18.71], [-5.5, -3.17, 20.18], [-5.5, -1.06, 21.64], [-3.65, -2.1, 24.67], [-5.54, -3.17, 26.06], [-5.65, -1.03, 27.52], [-5.49, 1.06, 6.86], [-7.33, 0.0, 8.32], [-7.33, 2.12, 9.79], [-5.5, 1.06, 12.78], [-7.33, 0.0, 14.25], [-7.33, 2.12, 15.71], [-5.5, 1.06, 18.71], [-7.33, 0.0, 20.18], [-7.33, 2.12, 21.64], [-5.49, 1.12, 24.66], [-7.37, -0.01, 26.03], [-7.38, 2.08, 27.61], [-1.83, 1.06, 6.86], [-3.66, 0.0, 8.32], [-3.66, 2.12, 9.79], [-1.83, 1.06, 12.78], [-3.66, 0.0, 14.25], [-3.66, 2.12, 15.71], [-1.83, 1.06, 18.71], [-3.66, 0.0, 20.18], [-3.66, 2.12, 21.64], [-1.89, 0.99, 24.72], [-3.76, -0.04, 26.16], [-3.65, 2.08, 27.6], [-3.66, 4.23, 6.86], [-5.49, 3.18, 8.32], [-5.5, 5.29, 9.79], [-3.66, 4.23, 12.78], [-5.5, 3.17, 14.25], [-5.5, 5.29, 15.71], [-3.66, 4.23, 18.71], [-5.5, 3.17, 20.18], [-5.5, 5.29, 21.64], [-3.73, 4.18, 24.67], [-5.58, 3.2, 26.18], [-5.58, 5.33, 27.58], [-7.33, 4.23, 6.86], [-7.33, -6.34, 8.32], [-7.33, -4.23, 9.79], [-7.33, 4.23, 12.78], [0.0, 0.0, 14.25], [-7.33, -4.23, 15.71], [-7.33, 4.23, 18.71], [0.0, 0.0, 20.18], [-7.33, -4.23, 21.64], [-7.37, 4.2, 24.64], [-0.01, -0.0, 26.17], [-7.33, -4.2, 27.54], [-7.33, -2.11, 6.86], [-1.83, 3.18, 8.32], [-1.83, 5.29, 9.79], [-7.33, -2.12, 12.78], [-1.83, 3.17, 14.25], [-1.83, 5.29, 15.71], [-7.33, -2.12, 18.71], [-1.83, 3.17, 20.18], [-1.83, 5.29, 21.64], [-7.35, -2.14, 24.54], [-1.81, 3.18, 26.05], [-1.84, 5.21, 27.53], [-1.83, 7.41, 6.86], [-3.66, 6.35, 8.32], [-1.83, -1.05, 9.79], [-1.83, 7.4, 12.78], [-3.66, 6.35, 14.25], [-1.83, -1.06, 15.71], [-1.83, 7.4, 18.71], [-3.66, 6.35, 20.18], [-1.83, -1.06, 21.64], [-1.9, 7.41, 24.67], [-3.69, 6.27, 26.15], [-1.85, -1.13, 27.64], [-5.5, -3.51, 49.41], [-5.89, -4.88, 50.48], [-6.8, -0.46, 50.74], [-9.01, 2.61, 49.37], [-1.01, 4.38, 49.37], [-7.96, 3.63, 49.31], [-7.16, -0.92, 49.42], [-6.6, 3.19, 48.76], [-3.12, 6.11, 48.8], [-6.51, -4.6, 48.24], [-7.5, 0.07, 48.28], [-5.41, 3.44, 47.53], [-1.77, 6.69, 47.6], [-5.5, 4.99, 46.76], [-1.87, 8.18, 46.76], [-5.71, 2.39, 46.2], [-2.06, 5.54, 46.29], [-4.37, -3.73, 45.67], [-5.3, 1.03, 45.65], [-5.63, -4.44, 45.15], [-6.55, 0.32, 45.15], [-8.89, 2.79, 44.49], [-7.98, -1.97, 44.49], [-7.83, 4.0, 43.83], [-6.92, -0.76, 43.83], [-6.39, 3.29, 43.17], [-2.73, 6.47, 43.17], [-6.75, -4.7, 42.49], [-7.67, 0.06, 42.49], [-5.42, 3.52, 42.01], [-1.76, 6.7, 42.01], [-5.47, 4.97, 41.52], [-1.81, 8.14, 41.52], [-5.82, 2.59, 40.87], [-2.16, 5.77, 40.87], [-4.39, -3.68, 40.2], [-5.31, 1.08, 40.2], [-5.72, -4.58, 39.54], [-6.63, 0.18, 39.54], [-8.8, 2.9, 38.86], [-7.88, -1.86, 38.86], [-7.84, 3.98, 38.38], [-6.92, -0.78, 38.38], [-6.56, 3.3, 37.88], [-2.9, 6.47, 37.88], [-6.61, -4.72, 37.24], [-7.53, 0.03, 37.24], [-5.44, 3.52, 36.57], [-1.77, 6.69, 36.57], [-5.54, 5.11, 35.9], [-1.88, 8.29, 35.9], [-5.78, 2.46, 35.23], [-2.11, 5.63, 35.23], [-4.33, -3.64, 34.73], [-5.3, 1.09, 34.75], [-5.5, -4.32, 34.03], [-6.47, 0.33, 34.14], [-8.68, 3.01, 33.7], [-7.77, -1.89, 33.62], [-7.86, 4.18, 32.7], [-6.62, -0.81, 32.81], [-6.38, 3.77, 31.85], [-2.34, 6.38, 32.47], [-6.96, -4.39, 31.44], [-7.45, -0.15, 31.38], [-5.05, 4.15, 31.22], [-1.48, 6.86, 31.3], [-4.64, 5.58, 31.33], [-8.79, 2.07, 31.27], [-4.93, 3.54, 29.78], [-2.3, 6.69, 29.97], [-3.64, 2.32, 30.11], [-2.75, 4.42, 49.41], [-3.14, 3.05, 50.48], [-4.05, 7.48, 50.74], [-4.43, 1.02, 49.37], [-5.59, 5.97, 49.37], [-3.38, 2.04, 49.31], [-4.42, 7.01, 49.42], [-2.02, 1.61, 48.76], [-5.87, -1.82, 48.8], [-3.76, 3.33, 48.24], [-2.92, -1.51, 48.28], [-0.83, 1.86, 47.53], [-4.52, -1.24, 47.6], [-0.93, 3.41, 46.76], [-4.62, 0.25, 46.76], [-1.13, 0.8, 46.2], [-4.8, -2.4, 46.29], [-1.63, 4.21, 45.67], [-0.72, -0.55, 45.65], [-2.88, 3.49, 45.15], [-1.97, -1.27, 45.15], [-4.31, 1.21, 44.49], [-5.23, 5.97, 44.49], [-3.25, 2.41, 43.83], [-4.17, 7.17, 43.83], [-1.81, 1.71, 43.17], [-5.48, -1.47, 43.17], [-4.0, 3.23, 42.49], [-3.09, -1.53, 42.49], [-0.84, 1.94, 42.01], [-4.51, -1.24, 42.01], [-0.89, 3.38, 41.52], [-4.56, 0.21, 41.52], [-1.24, 1.01, 40.87], [-4.91, -2.17, 40.87], [-1.64, 4.25, 40.2], [-0.73, -0.51, 40.2], [-2.97, 3.35, 39.54], [-2.05, -1.41, 39.54], [-4.22, 1.31, 38.86], [-5.13, 6.07, 38.86], [-3.26, 2.4, 38.38], [-4.17, 7.16, 38.38], [-1.98, 1.71, 37.88], [-5.65, -1.46, 37.88], [-3.86, 3.21, 37.24], [-2.95, -1.55, 37.24], [-0.86, 1.93, 36.57], [-4.52, -1.24, 36.57], [-0.96, 3.53, 35.9], [-4.63, 0.35, 35.9], [-1.2, 0.87, 35.23], [-4.86, -2.3, 35.23], [-1.51, 4.32, 34.72], [-0.64, -0.47, 34.69], [-2.7, 3.54, 34.16], [-1.75, -1.26, 33.99], [-4.25, 1.2, 33.66], [-5.03, 6.08, 33.75], [-3.09, 2.29, 33.09], [-4.0, 6.98, 32.73], [-1.86, 1.38, 32.26], [-5.01, -1.14, 32.09], [-3.95, 3.14, 31.81], [-2.58, -1.3, 31.36], [-1.07, 1.7, 30.98], [-4.1, -0.89, 30.86], [-1.87, 2.8, 30.24], [-4.02, 0.64, 30.55], [-1.12, 0.56, 29.94], [-4.36, -1.73, 29.69], [-2.97, 8.37, 30.18]], "largest_force_eV_per_A": 0.058}, "notes_on_the_results": {"warnings": ["The slab of AlPO₄ carries a field, by which its levels are put 0.12 eV higher at the interface than in its middle. The values are less sure for that.", "The joined cell has rearranged, moving an atom of Al in AlPO₄ by 2.2 Å, and another search could end elsewhere.", "Alone, the slab of AlPO₄ has rearranged, moving an atom of Al by 2.3 Å, much as in the joined cell. Its bare levels are that slab's, and the work is measured against it."]}, "run_times": ["structure search with the learned potential PET-MAD and D3 (228 atoms): 1,113 s on 16 vCPUs (AMD EPYC).", "r²SCAN+rVV10 potentials and edges of a bulk crystal in our DFT code, 2 runs (3 to 18 atoms): 4 to 5 s each on 16 vCPUs (AMD EPYC).", "HSE06 band edges of a bulk crystal in our DFT code, 2 runs (3 to 18 atoms): 7 to 13 s each on 16 vCPUs (AMD EPYC, Intel Xeon).", "r²SCAN+rVV10 relaxation of a slab in our DFT code, 3 runs (84 to 228 atoms): 27 to 477 s each on 16 vCPUs (AMD EPYC).", "r²SCAN+rVV10 single point of a slab in our DFT code (228 atoms): 295 s on 60 vCPUs (AMD EPYC).", "r²SCAN+rVV10 single point of a slab in our DFT code, 2 runs (84 to 144 atoms): 68 to 91 s each on 16 vCPUs (AMD EPYC)."]}